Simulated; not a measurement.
{"property": "nucleation of a metal on a surface: a small cluster, flat against heaped", "metal": "Sb", "atoms": 6, "substrate": "bare TiN(111), ending in Ti", "series": ["Sb clusters on bare TiN(111), ending in Ti, by the number of atoms", "Clusters of 6 atoms on bare TiN(111), ending in Ti, by the metal", "Clusters of 6 Sb atoms, by the substrate"], "slab": "The slab was cut from the bulk crystal, with 7 atomic layers, of which 4 are Ti. The lowest 3 are held at the bulk's places. A held layer of O covers its back. Its cell has 96 atoms. This slab's lowest state is magnetic in r²SCAN+rVV10, and more weakly so in RPBE, which wasn't checked against a measurement.", "method": "Plane-wave PAW DFT, with a dipole correction, a 3×3 k-mesh and 0.15 eV of Gaussian smearing, from which the energies are extrapolated to none. PBEsol (cutoff 510 eV) chose the structures. r²SCAN+rVV10 (570 eV) and RPBE (510 eV) relaxed those again wherever they give a value, with no wider search. All are on r²SCAN+rVV10's lattice. In the DFT code each final energy had a search for lower electronic states with collinear spins, which doesn't try every magnetic order. There is no spin–orbit, zero-point or thermal term, and no vibrations were calculated. The free atom is in each method's lowest state, which needn't be the real atom's.", "search": "The learned potentials PET-MAD-S v1.6.0 and PET-OMat-S v1.0.0 (with D3) and a third one relaxed 490 random, grown and altered starts, and any that split or came within 4.3 Å of its periodic image was dropped. PBEsol at 450 eV on a 2×2 k-mesh shifted off Γ began to relax 18 of their low structures, and went on with 5, of which 3 had the full settings. A potential also chose some of the relaxations' steps, but every structure here ends on DFT's own forces (at most 0.06 eV/Å, or 0.08 in the other relaxed methods).", "definitions": "A cluster is heaped if an atom sits on top of others, or stands over 1.2 Å above one and clearly further from the slab, so an upright one counts. Any other is called flat, and can be tilted, puckered or even three-dimensional. Either may be a saddle. One under which a bond of the slab has parted counts apart, as reacted. Reactions, alloying and defects weren't searched for. But for their difference, the energies are of the lower of flat and heaped, and a positive binding is a gain.", "known_errors": "This method missed our own marks against measurements. In r²SCAN+rVV10, dimers' binding on metals had a median error of 47% (0.09 eV; always guessing the measured median gives 34%), too strong in 6 of 14, with the right sign in 10 of 11 changes over 0.1 eV. Lone atoms' binding, nearly all on metals, had a median error of 26% (0.53 eV; always guessing the measured median gives 15%), too strong in 21 of 26, with the right sign in 48 of 62 changes over 0.1 eV. Whether the flat cluster of six is the lower gave the observed wetting in 50 of 59 pairs, and wrongly said 'wets' in 9 and 'does not wet' in 0, while guessing that metals alone are wetted gets 50. No nitride, silica or passivated face was among these. A search of twice the effort from another seed, on 25 random pairs of this sort, ended over 0.1 eV lower for 8 of 129 structures and as much higher for 1 (by at most 1.2 eV, or 11% of that one's binding against free atoms). It found 6 forms that the first hadn't, and missed 3. With a denser mesh (and a metal one layer thicker) or a wider sheet, the binding per atom of 12 clusters of four against free atoms moved by at most 0.09 eV (2%). Heaped less flat moved by at most 0.11 eV (10% of its mean size), but for one case whose new search missed the lowest heap, by 2.0 eV.", "doubts": ["Some of these results are doubtful; see the notes after them."], "energies_eV": {"heaped less flat, for the whole cluster (positive if flat is lower)": {"PBEsol": 4.45, "r²SCAN+rVV10": 4.81, "RPBE": 4.17}, "binding per atom, against lone adatoms": {"PBEsol": -0.01, "r²SCAN+rVV10": -0.04, "RPBE": -0.08}, "binding of the last atom, against a lone adatom": {"PBEsol": -0.08, "r²SCAN+rVV10": 0.04, "RPBE": -0.18}, "binding per atom, against free atoms": {"PBEsol": 5.03, "r²SCAN+rVV10": 4.78, "RPBE": 4.08}, "binding against two clusters, of 4 and 2 atoms": {"PBEsol": -0.43, "r²SCAN+rVV10": -0.37, "RPBE": -0.64}, "binding against two clusters, of 3 and 3 atoms": {"PBEsol": -0.47, "r²SCAN+rVV10": -0.4, "RPBE": -0.66}}, "agreement_on_the_sign": {"heaped less flat, for the whole cluster (positive if flat is lower)": "all 3 methods agree", "binding per atom, against lone adatoms": "too close to tell, as a value is within 0.04 eV of zero"}, "structures_in_PBEsol": {"surface_cell_ang": [[10.35, 0.0], [-5.17, 8.96]], "flat": {"shape": "planar", "raised_atoms": 0, "distances_between_neighbours_ang": [3.17, 3.17, 3.17, 3.31, 3.31, 3.31], "each_atom's_nearest_in_the_slab_ang": ["Ti 2.78, Ti 2.80, Ti 2.80", "Ti 2.78, Ti 2.80, Ti 2.80", "Ti 2.78, Ti 2.80, Ti 2.80", "Ti 2.77, Ti 2.91, Ti 2.91", "Ti 2.77, Ti 2.90, Ti 2.91", "Ti 2.78, Ti 2.90, Ti 2.91"], "heights_over_the_clean_slab's_highest_atom_but_H_ang": [2.2, 2.2, 2.2, 2.28, 2.28, 2.28], "largest_move_of_a_slab_atom_but_H_ang": 0.05, "bader_charge_e": -3.83, "atoms'_Hirshfeld_moments_muB": [0.0, 0.0, 0.0, 0.0, 0.0, 0.0], "moment_of_the_cell_muB": 0.0, "work_function_eV": 5.0, "binding_within_the_cluster_lifted_off_and_frozen_eV": 6.97, "binding_of_that_frozen_cluster_to_the_slab_eV": 23.19, "distance_to_its_periodic_image_ang": 4.6, "atoms_from_its_middle_ang": ["Sb 5.08 0.00 -0.04", "Sb -2.55 4.40 -0.04", "Sb -2.54 -4.40 -0.04", "Sb -0.96 1.66 0.04", "Sb 1.91 0.00 0.04", "Sb -0.95 -1.65 0.04"], "nearest_slab_atoms_ang": ["Ti -1.72 2.98 -2.28", "Ti 3.44 0.00 -2.28", "Ti -1.72 -2.98 -2.28", "Ti 6.03 -1.49 -2.21", "Ti -4.31 4.48 -2.21", "Ti -1.72 -5.97 -2.21", "Ti -4.31 -4.48 -2.21", "Ti 6.03 1.50 -2.21", "Ti -1.72 5.97 -2.21", "Ti -1.71 0.00 -2.22", "Ti 0.86 -1.48 -2.22", "Ti 0.86 1.49 -2.22"]}, "heaped": {"shape": "three-dimensional", "raised_atoms": 2, "distances_between_neighbours_ang": [2.83, 2.85, 2.86, 2.86, 2.87, 3.26, 3.27], "each_atom's_nearest_in_the_slab_ang": ["Ti 2.63, Ti 2.81", "Ti 2.63, Ti 2.82", "Ti 2.63, Ti 2.83", "Ti 2.63, Ti 2.81", "Ti 4.34", "Ti 4.38"], "heights_over_the_clean_slab's_highest_atom_but_H_ang": [2.22, 2.2, 2.2, 2.21, 4.24, 4.27], "largest_move_of_a_slab_atom_but_H_ang": 0.07, "bader_charge_e": -2.62, "atoms'_Hirshfeld_moments_muB": [0.0, 0.0, 0.0, 0.0, 0.0, 0.0], "moment_of_the_cell_muB": 0.0, "work_function_eV": 4.26, "binding_within_the_cluster_lifted_off_and_frozen_eV": 12.58, "binding_of_that_frozen_cluster_to_the_slab_eV": 13.13, "distance_to_its_periodic_image_ang": 5.3, "atoms_from_its_middle_ang": ["Sb 2.55 -0.40 -0.68", "Sb 0.88 2.40 -0.69", "Sb -2.51 0.45 -0.69", "Sb -0.93 -2.41 -0.68", "Sb 0.71 -1.25 1.35", "Sb -0.70 1.21 1.38"], "nearest_slab_atoms_ang": ["Ti -3.89 0.74 -2.91", "Ti -1.28 -3.75 -2.92", "Ti 1.30 3.74 -2.91", "Ti 3.89 -0.76 -2.92", "Ti -1.29 -0.77 -2.93", "Ti 1.31 0.73 -2.93", "Ti -1.27 2.20 -2.84", "Ti 1.28 -2.21 -2.84", "N -0.42 -2.27 -4.01", "N 2.17 -0.77 -4.01"]}}, "lone_adatom": {"binding_against_the_free_atom_eV": {"PBEsol": 5.04, "r²SCAN+rVV10": 4.82, "RPBE": 4.16}, "in_PBEsol": {"each_atom's_nearest_in_the_slab_ang": ["Ti 2.77, Ti 2.77, Ti 2.77"], "heights_over_the_clean_slab's_highest_atom_but_H_ang": [2.16], "largest_move_of_a_slab_atom_but_H_ang": 0.03, "bader_charge_e": -0.93, "atoms'_Hirshfeld_moments_muB": [0.0], "moment_of_the_cell_muB": 4.7, "work_function_eV": 4.78}}, "free_atom's_unpaired_electrons": {"PBEsol": 3.0, "r²SCAN+rVV10": 3.0, "RPBE": 3.0}, "clean_slab_in_PBEsol": {"work_function_eV": 4.6}, "other_runs": "Those of the lone adatom, the clean slab and the other references are in this pair's record of two atoms, and each smaller cluster's in its own.", "notes_on_the_results": {"doubts": ["Under the flat cluster of 5, the slab's own moment changed by -7 μB in PBEsol.", "With 5 and 6 Sb a learned potential gave a lower structure that came too near its periodic image, such as an endless chain, so a larger cell may hold a lower and longer shape.", "The program questioned the state or energy of the lone adatom in RPBE (unconfirmed_state) and the heaped cluster of 5 in r²SCAN+rVV10 (unconfirmed_state).", "The clean slab is magnetic in PBEsol, r²SCAN+rVV10 and RPBE, which may be an artefact, and the energies there include whatever of that magnetism the metal quenches."]}, "run_times": ["relaxations with a learned potential, and not DFT, 5 runs (102 atoms): 1 to 29 s each on one shared H100.", "search for a cluster's structures on the learned potential PET-MAD-S v1.6.0 (102 atoms): 427 s on 8 vCPUs (Intel Xeon).", "search for a cluster's structures on the learned potential PET-OMat-S v1.0.0 (102 atoms): 441 s on 8 vCPUs (AMD EPYC).", "PBEsol points of a first look at a cluster, in the DFT code, 7 runs (102 atoms): 81 to 273 s each on 16 vCPUs (AMD EPYC, AMD EPYC 9755, Intel Xeon, Intel Xeon 6975P-C).", "PBEsol points of a first look at a cluster (first steps chosen on PET-MAD-S v1.6.0, corrected to them), in the DFT code, 3 runs (102 atoms): 139 to 380 s each on 16 vCPUs (AMD EPYC 9755, Intel Xeon).", "PBEsol points of a first look at a cluster (first steps chosen on PET-OMat-S v1.0.0, corrected to them), in the DFT code, 8 runs (102 atoms): 121 to 512 s each on 16 vCPUs (AMD EPYC, AMD EPYC 9755, Intel Xeon).", "PBEsol points that relax a cluster, in the DFT code, 2 runs (102 atoms): 46 to 73 s each on 16 vCPUs (AMD EPYC, AMD EPYC 9755).", "PBEsol points that relax a cluster (first steps chosen on PET-MAD-S v1.6.0, corrected to them), in the DFT code, 2 runs (102 atoms): 67 to 211 s each on 16 vCPUs (AMD EPYC, AMD EPYC 9755).", "PBEsol points that relax a cluster, with the search for lower states (first steps chosen on PET-OMat-S v1.0.0, corrected to them), in the DFT code (102 atoms): 1,031 s on 32 vCPUs (AMD EPYC 9755).", "PBEsol points that relax a cluster, with the search for lower states, in the DFT code, 2 runs (102 atoms): 372 to 538 s each on 32 vCPUs (AMD EPYC, AMD EPYC 9755).", "r²SCAN+rVV10 points that relax a cluster, with the search for lower states, in the DFT code, 2 runs (102 atoms): 1,218 to 1,362 s each on 32 vCPUs (AMD EPYC, Intel Xeon).", "RPBE points that relax a cluster, with the search for lower states, in the DFT code, 2 runs (102 atoms): 506 to 1,037 s each on 32 vCPUs (Intel Xeon).", "PBEsol single points of a cluster lifted off its slab, with the search for lower states, in the DFT code, 2 runs (6 atoms): 52 to 85 s each on 8 vCPUs (AMD EPYC 9755)."]}